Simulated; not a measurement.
{"property": "binding of a point defect to a dislocation", "host": "Ir", "host_structure": "fcc", "dislocation": "1/2⟨110⟩ 60° dislocation", "burgers_vector": "1/2⟨110⟩, 2.71 Å long", "line": "⟨110⟩", "glide_plane": "{111}", "defect": "interstitial C", "series": ["Interstitials at the 1/2⟨110⟩ 60° dislocation in Ir, by defect", "Interstitial C at the dislocations of Ir, by dislocation", "Interstitial C at the 1/2⟨110⟩ 60° dislocation in fcc elements, by host"], "definition": "The defect's energy in the perfect crystal less that at its best place found at the core, each over the same cell without it, so that a positive value means attraction. The defect is defined by the atoms added and removed, and may take any shape.", "cell": "A periodic cell of 630 atoms, 8.1 Å long along the line, has two straight dislocations of opposite sign. Each lies 24 Å from the nearest other, and the cell was strained to cancel its mean normal stresses across the line, which leaves shear stresses of up to 2.5 GPa. Like dislocations repeat every 41 Å on a glide plane, which makes a split or spread core narrower than a lone one. One dislocation takes the defect.", "method": "Plane-wave PAW DFT in our DFT code, at 0 K, with no vibrations or spin–orbit coupling. Every run has a cutoff of 330 eV (the middle of its fade, and below the program's default for many elements), with our DFT code's larger frozen core for Ir, and Gaussian smearing of 0.25 eV. PBEsol relaxed the structures, at its own lattice. The values in r²SCAN and RPBE are single points on those, scaled to each one's own volume. Each supercell's energy follows our DFT code's search for lower electronic states, magnetic ones included. The reference is a perfect supercell of 243 atoms with the same length along the line. Forces are under 0.02 eV/Å, with the atoms over 11 Å across the line from the defect held, on a 1×1×2 k-mesh that is shifted by a quarter step. Half-shifted meshes of 2×2×8 and 3×3×8 in the two cells, run from the same moments with no new search, change PBEsol's binding by +0.07 eV, which is added to each method's value. They also decide between places within 0.08 eV.", "search": "At the core the learned potential PET-MAD made 72 relaxations, from unlike hollows and other places and from random leaps. DFT relaxed 4 structures: the lowest of those. The perfect crystal was searched likewise, with 1 in DFT.", "known_errors": "This kind of calculation narrowly missed its check against measurements. r²SCAN gave 9 of 13 bindings within a factor of 1.5 (median error 18%), while H in Al, N in Fe, O in Ta and Ag in Al were 36 to 70% too weak. Differences between like cases had 13 of 16 signs right, but a median error of 53%, where 50% was allowed. That covers only the hosts Al, Fe, Ni, Cu, Ag, Ta and W. In a test with embedded-atom potentials, this cell bound a vacancy 15% more strongly in Al and 26% more strongly in Cu than a cell over twice as wide. In 5 DFT repeats, a line at least half as long again changed the binding by 0.015 eV (3%) on average. In 11 random cases, a search twice as wide and from another seed changed none by over 0.03 eV (3%). On nine bindings in Al, Cu, Mo and W, eight of them in smaller cells, r²SCAN in VASP differed by 0.012 eV (2%) on average, and by at most 0.035 eV (9%). On 27 in Al, Nb and Ta it differed by 0.029 eV (4%) on average, and most for Fe, whose moments differed too: by 0.12 eV (14%) in Ta, and by 0.23 eV in Nb, where our DFT code found no binding. In 58 tests of r²SCAN, PBEsol and RPBE on small cells, these settings gave forces within 0.5% of those at 600 eV with the default cores.", "binding_energy_eV": {"PBEsol": 1.34, "r²SCAN": 1.66, "RPBE": 1.37}, "agreement": "All find attraction. They span 0.32 eV, or 22% of their mean size.", "by_place": {"about": "PBEsol's binding at each unlike place that it relaxed, on the relaxations' mesh, plus the finer meshes' change of the best place's binding. So the other rows can be 0.1 eV off.", "columns": ["x from the core's middle (Å)", "y", "the clean site's volume (% over the crystal's)", "nearest atoms", "binding (eV)"], "rows": [[-2.0, 1.6, 5.2, "4 Ir at 1.92–2.00 Å", 1.34], [-4.8, 2.0, 5.5, "5 Ir at 1.98–2.12 Å", 1.29], [-4.8, 0.9, 2.5, "4 Ir at 1.92–1.99 Å", 1.21]]}, "structures_in_PBEsol": {"about": "Of the main states. Atoms are given in Å from the guest, with z along the line, and at the core y normal to {111}. The crystal's nearest neighbours are 2.71 Å apart. An interstitial's clean site is the six nearest atoms of the clean cell. A Löwdin charge depends on its basis, and suits only a comparison of the two places.", "clean_core": {"atoms_unlike_the_crystal's_by_common_neighbour_analysis_in_2.71_ang_of_line": {"hcp": 7, "other": 3}}, "at_the_core": {"ang_from_the_core's_middle": 2.5, "side": "away from the extra half-plane (stretched)", "clean_site's_Voronoi_volume_percent_over_the_crystal's": 5.2, "nearest_atoms": "4 Ir at 1.92–2.00 Å", "host_atoms_that_moved_over_0.3_bonds": 0, "Lowdin_charge_e": -0.61, "moment_added_to_the_cell_muB": 0.0, "atoms": ["C 0.00 0.00 0.00", "Ir -1.89 -0.35 -0.04", "Ir 1.38 -0.27 1.36", "Ir 1.36 -0.30 -1.40", "Ir 0.29 1.97 0.11", "Ir 0.80 -2.58 -0.18", "Ir -1.42 -2.57 1.23", "Ir -1.70 -0.28 2.68", "Ir 0.18 1.81 -2.65", "Ir -1.69 -0.29 -2.75", "Ir -2.26 1.96 -1.31", "Ir -1.42 -2.56 -1.49", "Ir -2.26 1.97 1.41", "Ir 0.20 1.81 2.82", "Ir 2.87 1.92 -1.16", "Ir 0.78 -2.53 2.55", "Ir 2.86 1.92 1.57", "Ir 3.81 -0.23 0.09", "Ir 0.78 -2.53 -2.88"]}, "in_the_perfect_crystal": {"nearest_atoms": "6 Ir at 2.02–2.03 Å", "host_atoms_that_moved_over_0.3_bonds": 0, "Lowdin_charge_e": -0.69, "moment_added_to_the_cell_muB": 0.0, "atoms": ["C 0.00 0.00 0.00", "Ir 0.83 1.17 1.43", "Ir -0.83 -1.17 -1.43", "Ir 0.83 1.17 -1.43", "Ir -0.83 -1.17 1.43", "Ir 1.66 -1.17 0.00", "Ir -1.66 1.17 0.00", "Ir 1.59 -1.12 2.73", "Ir -1.59 1.12 -2.73", "Ir 1.59 -1.12 -2.73", "Ir -1.59 1.12 2.73", "Ir 3.17 1.12 0.00", "Ir -3.17 -1.12 0.00", "Ir 0.00 3.36 0.00", "Ir 0.00 -3.36 0.00"]}}, "run_times": ["PBEsol relaxation of the host alone in the dipole's cell, with a search for lower electronic states, in our DFT code (630 atoms): 256 s on one H200.", "a search of a defect's sites and shapes, with the learned potential PET-MAD, 2 runs (243 to 630 atoms): 296 to 321 s each on 16 vCPUs (AMD EPYC).", "PBEsol relaxation of the defect in the dipole's cell, with a search for lower electronic states, in our DFT code, 3 runs (631 atoms): 228 to 253 s each on one H100.", "PBEsol relaxation of the defect in the dipole's cell, with a search for lower electronic states, in our DFT code (631 atoms): 218 s on one H200.", "PBEsol single point of the host alone in the dipole's cell, on a finer mesh, in our DFT code, 2 runs (630 atoms): 245 to 369 s each on one H200.", "PBEsol single point of the defect in the dipole's cell, on a finer mesh, in our DFT code, which lacked memory, which ended unfinished: 559 s on 32 vCPUs (AMD EPYC).", "PBEsol single point of the defect in the dipole's cell, on a finer mesh, in our DFT code (631 atoms): 315 s on one H200.", "PBEsol single point of the defect in the dipole's cell, on a finer mesh, in our DFT code, 2 runs (631 atoms): 486 to 494 s each on one H100.", "r²SCAN single point of the defect in the dipole's cell, with a search for lower electronic states, in our DFT code (631 atoms): 299 s on one H100.", "r²SCAN single point of the host alone in the dipole's cell, with a search for lower electronic states, in our DFT code (630 atoms): 294 s on one H200.", "RPBE single point of the defect in the dipole's cell, with a search for lower electronic states, in our DFT code (631 atoms): 185 s on one H100.", "RPBE single point of the host alone in the dipole's cell, with a search for lower electronic states, in our DFT code (630 atoms): 198 s on one H200.", "PBEsol relaxation of the host alone in the perfect supercell, with a search for lower electronic states, in our DFT code (243 atoms): 751 s on 16 vCPUs (AMD EPYC).", "PBEsol relaxation of the defect in the perfect supercell, with a search for lower electronic states, in our DFT code (244 atoms): 704 s on 16 vCPUs (AMD EPYC).", "PBEsol single point of the host alone in the perfect supercell, on a finer mesh, in our DFT code (243 atoms): 41 s on one H200.", "PBEsol single point of the defect in the perfect supercell, on a finer mesh, in our DFT code (244 atoms): 34 s on one H200.", "r²SCAN single point of the defect in the perfect supercell, with a search for lower electronic states, in our DFT code (244 atoms): 1,147 s on 16 vCPUs (AMD EPYC).", "r²SCAN single point of the host alone in the perfect supercell, with a search for lower electronic states, in our DFT code (243 atoms): 1,219 s on 16 vCPUs (AMD EPYC).", "RPBE single point of the defect in the perfect supercell, with a search for lower electronic states, in our DFT code (244 atoms): 664 s on 16 vCPUs (AMD EPYC).", "RPBE single point of the host alone in the perfect supercell, with a search for lower electronic states, in our DFT code (243 atoms): 890 s on 16 vCPUs (AMD EPYC)."]}